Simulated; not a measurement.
{"formula": "Eu3MnAlS7", "space_group": "P6_3", "property": "magnetic ground state among collinear orders", "method": {"name": "r²SCAN", "program": "dft", "known_error": "On metals of V to Ni other than oxides and halides in our tests, it told rightly whether a magnet has a net moment or is an antiferromagnet in 82 of 96, made strong magnets' net moments 14% too large on average, and gave moments to 13 of 22 that have no magnetic order. Its competing phases and elements may have used any of our builds. Put on one zero, their energies agreed within 0.13 meV per atom in nine of ten, but about one magnetic run in fifty ended in another state."}, "notes": ["The moments are spins alone, and a site's is that within a sphere whose radius is about 0.4 of its atom's shortest bond.", "A label such as S1 counts that element's sites, in the structure's order.", "The polarisation is averaged over about 0.1 eV.", "r²SCAN can make the volume of a compound of divalent Eu 5% too small.", "r²SCAN can give a metal moments that are too large, or that the real one lacks, and can choose the wrong order."], "caution": "Some of these results are doubtful; see the notes after them.", "values": {"magnetic_order": "ferromagnetic", "kind_of_order_is_decided_in_this_method": true, "net_moment_μB_per_formula_unit": 23.0, "magnetisation_T": 0.99, "site_moments_μB": {"Eu": 6.5, "Mn": 3.49, "S1": -0.05, "S2": -0.09, "S3": -0.06}, "spin_polarisation_at_fermi_level_percent": 100, "whole_band_gap_of_the_insulating_spin_eV": 1.22, "list_of_orders": [{"order": "parallel spins", "energy_meV_per_magnetic_atom": 0}, {"order": "spins opposed in none of the Mn–Mn pairs at 3.10 Å, 2/3 of the Eu–Eu pairs at 4.30 Å and none of the Eu–Mn pairs at 3.59 Å", "energy_meV_per_magnetic_atom": 9.0}, {"order": "spins opposed in all of the Mn–Mn pairs at 3.10 Å, none of the Eu–Eu pairs at 4.30 Å and all of the Eu–Mn pairs at 3.59 Å", "energy_meV_per_magnetic_atom": 11.6}, {"order": "Eu opposed to Mn (spins opposed in none of the Mn–Mn pairs at 3.10 Å, none of the Eu–Eu pairs at 4.30 Å and all of the Eu–Mn pairs at 3.59 Å)", "energy_meV_per_magnetic_atom": 30}]}, "structure": {"cell": {"a": 10.039, "c": 6.198}, "sites": [["Eu", "6c", 0.1429, 0.3875, 0], ["Mn", "2a", 0, 0, 0.3183], ["Al", "2b", "1/3", "2/3", 0.4224], ["S", "2b", "1/3", "2/3", 0.7796], ["S", "6c", 0.0835, 0.2151, 0.5775], ["S", "6c", 0.1, 0.5848, 0.2789]], "relaxed_in": "r²SCAN", "starting_structure": "a guess, made by putting other elements into another crystal's structure, and relaxing or resizing it with learned potentials"}, "ground_state": {"method": "r²SCAN", "program": "dft", "energy_above_hull_meV_per_atom": 12}, "notes_on_the_results": {"notes": ["By their coarse meshes of k-points, the list's energies can be several meV off.", "This is the lowest state found from 12 collinear starts. The list's distances and energies, per Eu or Mn atom, are from rougher runs with fewer k-points, on the structure relaxed from parallel spins. With the full k-points, and relaxed only where that promised a gain, the best other state lies 9.0 meV per Eu or Mn atom higher. The list leaves out further states, from +11.8 up.", "The Mn ions lie on a symmetry axis and, by a rough count from the net moment, may have their d level partly filled. Uniform strains that split it led to no clearly lower state, but no run started from a Jahn–Teller distortion that alternates from ion to ion. So r²SCAN could have missed a gap that needs such a distortion, or an order of the orbitals or charges.", "It is a half-metal, with its gap in the minority spin. r²SCAN puts europium's filled 4f states too high, which often closes a gap, and then makes its magnetic order and spin polarisation unreliable. In that functional the crystal's electrons nearly fill whole bands, so the real one may well be a semiconductor."]}}